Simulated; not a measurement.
{"material": "P6₃/mmc BN(0001) on Cmc2₁ Ag₂GeS₃(010)", "family": "junctions of semiconductors and insulators", "design": {"substrate": "Ag2GeS3", "film": "BN", "fit": 1}, "method": "One abrupt interface between two stoichiometric slabs in vacuum, at 0 K, with the film strained to the substrate. Indices are on the axes of each space group's standard setting. Each crystal was relaxed beforehand in r²SCAN+rVV10 in VASP. The learned potential PET-MAD ranked its faces and endings, and with D3 chose the arrangement, and but for magnetic metals and some other magnets set the film's thinning and inner displacements and each slab's far face, which DFT holds as they are. r²SCAN+rVV10 in our DFT code (PAW, 480 eV, dipole correction) relaxed up to 6 Å on each side of the interface, and the same atoms of each slab alone, for up to three pairs of endings. The values are those of the pair with the highest work of separation less the cost of its two cuts, which is the potential's less what the bare slabs gain in DFT. Band edges are those of the unstrained bulk crystals in HSE06, plus any spin–orbit shift from r²SCAN in VASP, lined up by the atoms' potentials in each slab's middle, and followed to the interface along any field there.", "check_against_measurements": {"summary": "The valence offsets were compared with published measurements on 103 pairs, whatever face was measured, and the conduction offsets on 40, many of them derived from measured gaps. They were 0.91 and 0.93 eV off (root mean square). Half of the valence offsets were within 0.38 eV, but 19 missed by over 1 eV, and the worst by 3.9 eV. Sorted afterwards, those with a face that is said to be made neutral by a partly filled plane, or with a warning of a field, did no better than predicting no change, and those with a gap of over 6 eV were about 1.2 eV off. The work and the dipole are unchecked. About a fifth of the library was added after this comparison: most of its magnets, ordered alloys and semimetals, every crystal of over 24 atoms, and those with Pr, Nd or a noble gas.", "properties": {"valence offset": {"bar": "missed, with a mean error in a change of 0.92 eV, against a bar of 0.35 and 1.76 for predicting no change", "least_change_taken_as_resolved": "0.95 eV"}, "conduction offset": {"bar": "missed, with a mean error in a change of 0.70 eV, against a bar of 0.35 and 1.42 for predicting no change", "least_change_taken_as_resolved": "0.95 eV"}}}, "warnings": ["Nothing tests how far the two crystals would react in time, or whether this interface could be grown. Other faces, endings or oxygen contents can give very different values."], "substrate": {"formula": "Ag2GeS3", "space_group": "Cmc2_1", "lattice_lengths_A": [11.71, 6.995, 6.43], "face": "(010)", "cells_in_the_ending": 1, "outer_planes_before_relaxing": "Ag₂GeS, S₂ at 0.4 Å, GeS₂ at 1.2 Å, Ag₂S at 1.5 Å", "on_the_relaxed_bare_face": "each element's outermost atom lies at a depth of 0.0 Å for S, 0.9 Å for Ge and 1.0 Å for Ag", "hse06_gap_eV": 1.62, "r2scan_rvv10_gap_without_spin_orbit_coupling_eV": 0.92, "spin_orbit_coupling_included": true, "bare_ionisation_energy_eV": 6.19, "bare_electron_affinity_eV": 4.57}, "film": {"formula": "BN", "space_group": "P6_3/mmc", "lattice_lengths_A": [2.502, 2.502, 6.471], "face": "(0001)", "cells_in_the_ending": 1, "outer_planes_before_relaxing": "BN, BN at 3.2 Å", "on_the_relaxed_bare_face": "each element's outermost atom lies at a depth of 0.0 Å for B and 0.0 Å for N", "note": "The lattice lengths are the unstrained crystal's, and the bare levels the strained film's.", "hse06_gap_eV": 5.52, "r2scan_rvv10_gap_without_spin_orbit_coupling_eV": 4.72, "spin_orbit_coupling_included": false, "bare_ionisation_energy_eV": 6.56, "bare_electron_affinity_eV": 1.04}, "fit": "14 cells of BN(0001) on 1 of Ag₂GeS₃(010), with [5-4-10] along [001], in 75.3 Å² and 252 atoms; the film is strained by +2.1% and −2.9% in the plane and +0.4% along its normal", "values": {"valence_offset_eV": -0.69, "conduction_offset_eV": 3.2, "work_of_separation_J_per_m2": 0.3, "shortest_distance_across_A": 3.2, "interface_dipole_eV": -0.33, "alignment": "straddling (type I), with the lower conduction edge in Ag₂GeS₃ and the higher valence edge in Ag₂GeS₃"}, "standard_errors": {}, "definitions": {"valence_offset_eV": "The film's valence edge less the substrate's.", "conduction_offset_eV": "The film's conduction edge less the substrate's.", "work_of_separation_J_per_m2": "The energy to part the interface into two relaxed slabs, with the film still strained.", "shortest_distance_across_A": "The shortest distance between an atom of the substrate and one of the film.", "interface_dipole_eV": "How far joining raises the film's levels against the substrate's, from where a common vacuum level puts them."}, "search": ["the learned potential PET-MAD, with D3's dispersion, relaxed 32 placings, and has a work of separation of 0.28 J/m² for this one", "Ag₂GeS₃ ends, before relaxing and in one cell of its face, in Ag₂GeS, S₂ at 0.4 Å, GeS₂ at 1.2 Å, Ag₂S at 1.5 Å", "BN ends, before relaxing and in one cell of its face, in BN, BN at 3.2 Å"], "other_endings": [], "bonding": "shortest distance across 3.20 Å (B–S, the film's atom first); contacts within 1.17 times their covalent radii and 0.7 Å of both atoms' shortest: none", "structure": {"cell_A": [[6.43, 0.0, 0.0], [0.0, 11.71, 0.0], [0.0, 0.0, 56.0]], "symbols": "S Ag Ag Ge S S S S Ge Ag Ag S S Ag Ag Ge S S S S Ge Ag Ag S S Ag Ag Ge S S S S Ge Ag Ag S S Ag Ag Ge S S S S Ge Ag Ag S S Ag Ag Ge S S S S Ge Ag Ag S S Ag Ag Ge S S S S Ge Ag Ag S S Ag Ag Ge S S S S Ge Ag Ag S B N B N B N B N B N B N B N B N B N B N B N B N B N B N B N B N B N B N B N B N B N B N B N B N B N B N B N B N B N B N B N B N B N B N B N B N B N B N B N B N B N B N B N B N B N B N B N B N B N B N B N B N B N B N B N B N B N B N B N B N B N B N B N B N B N B N B N B N B N B N B N B N B N B N B N B N B N B N B N B N B N B N B N B N", "substrate_atoms": 84, "positions_from_the_learned_potential_A": [[1.33, 0.0, 6.93], [2.88, 3.69, 7.9], [2.87, 8.01, 7.9], [3.26, 0.0, 7.79], [0.58, 4.07, 7.19], [0.57, 7.64, 7.2], [4.38, 1.79, 8.17], [4.38, 9.92, 8.17], [0.15, 5.86, 8.34], [0.55, 1.87, 8.49], [0.55, 9.85, 8.49], [4.2, 5.86, 8.55], [1.04, 5.86, 10.49], [3.25, 9.85, 10.44], [3.24, 1.85, 10.44], [3.37, 5.85, 10.66], [0.78, 9.85, 10.97], [0.78, 1.86, 10.97], [3.93, 7.7, 11.68], [3.93, 4.01, 11.68], [0.18, 0.0, 11.92], [6.42, 7.66, 12.0], [6.42, 4.05, 12.0], [4.28, 0.0, 12.05], [1.06, 0.0, 14.03], [3.21, 4.05, 14.08], [3.21, 7.66, 14.08], [3.4, 0.0, 14.16], [0.72, 4.01, 14.4], [0.72, 7.7, 14.4], [3.93, 1.85, 15.18], [3.93, 9.86, 15.18], [0.18, 5.85, 15.42], [6.42, 1.8, 15.5], [6.42, 9.91, 15.5], [4.28, 5.85, 15.55], [1.06, 5.85, 17.53], [3.21, 9.91, 17.58], [3.21, 1.8, 17.58], [3.4, 5.85, 17.66], [0.72, 9.86, 17.9], [0.72, 1.85, 17.9], [3.93, 7.7, 18.68], [3.93, 4.01, 18.68], [0.18, 0.0, 18.92], [6.42, 7.66, 19.0], [6.42, 4.05, 19.0], [4.28, 0.0, 19.05], [1.06, 0.0, 21.02], [3.21, 4.05, 21.07], [3.21, 7.66, 21.07], [3.4, 0.0, 21.16], [0.72, 4.01, 21.4], [0.72, 7.7, 21.4], [3.93, 1.85, 22.17], [3.93, 9.86, 22.17], [0.18, 5.85, 22.41], [6.42, 1.8, 22.5], [6.42, 9.91, 22.5], [4.28, 5.85, 22.55], [1.06, 5.85, 24.52], [3.21, 9.91, 24.57], [3.21, 1.8, 24.57], [3.4, 5.85, 24.65], [0.7, 9.86, 24.92], [0.7, 1.84, 24.91], [4.05, 7.72, 25.55], [4.04, 3.99, 25.57], [0.13, 11.71, 25.92], [0.08, 7.7, 26.21], [0.07, 4.01, 26.19], [4.23, 0.0, 26.08], [0.93, 11.71, 28.06], [3.7, 3.85, 28.01], [3.69, 7.86, 27.98], [3.31, 0.0, 28.2], [1.13, 4.05, 28.52], [1.14, 7.67, 28.53], [3.74, 1.77, 29.38], [3.73, 9.94, 29.37], [6.42, 5.86, 28.75], [6.07, 2.13, 28.76], [6.06, 9.57, 28.76], [4.41, 5.87, 29.4], [6.38, 3.3, 49.07], [0.86, 4.43, 49.07], [0.9, 4.4, 45.73], [6.43, 3.28, 45.73], [6.41, 3.3, 42.38], [0.89, 4.43, 42.38], [0.89, 4.42, 39.13], [6.41, 3.3, 39.13], [6.42, 3.3, 35.79], [0.9, 4.42, 35.78], [0.98, 4.4, 32.42], [0.07, 3.28, 32.43], [4.55, 4.97, 49.07], [5.45, 6.1, 49.07], [5.49, 6.07, 45.73], [4.59, 4.95, 45.73], [4.57, 4.98, 42.38], [5.48, 6.1, 42.38], [5.48, 6.1, 39.13], [4.58, 4.97, 39.13], [4.59, 4.97, 35.79], [5.49, 6.09, 35.79], [5.57, 6.07, 32.49], [4.67, 4.95, 32.57], [2.25, 4.14, 49.07], [3.16, 5.26, 49.07], [3.2, 5.24, 45.73], [2.29, 4.12, 45.73], [2.28, 4.14, 42.38], [3.18, 5.26, 42.38], [3.19, 5.26, 39.13], [2.28, 4.14, 39.13], [2.29, 4.14, 35.78], [3.19, 5.26, 35.78], [3.28, 5.23, 32.5], [2.37, 4.11, 32.45], [5.01, 7.48, 49.07], [5.91, 8.61, 49.07], [5.95, 8.58, 45.73], [5.05, 7.46, 45.73], [5.03, 7.48, 42.38], [5.94, 8.61, 42.38], [5.94, 8.6, 39.13], [5.04, 7.48, 39.13], [5.05, 7.48, 35.78], [5.95, 8.6, 35.79], [6.03, 8.58, 32.46], [5.13, 7.46, 32.51], [2.71, 6.65, 49.07], [3.62, 7.77, 49.07], [3.66, 7.75, 45.73], [2.75, 6.62, 45.73], [2.74, 6.65, 42.38], [3.64, 7.77, 42.38], [3.64, 7.77, 39.13], [2.74, 6.65, 39.13], [2.75, 6.64, 35.78], [3.66, 7.77, 35.78], [3.74, 7.75, 32.5], [2.83, 6.62, 32.47], [0.41, 5.81, 49.07], [1.32, 6.93, 49.07], [1.36, 6.91, 45.73], [0.46, 5.79, 45.73], [0.44, 5.81, 42.38], [1.35, 6.93, 42.38], [1.35, 6.93, 39.13], [0.44, 5.81, 39.13], [0.45, 5.81, 35.79], [1.36, 6.93, 35.78], [1.44, 6.91, 32.42], [0.53, 5.79, 32.41], [5.47, 9.99, 49.07], [6.37, 11.12, 49.07], [6.41, 11.09, 45.73], [5.51, 9.97, 45.73], [5.49, 9.99, 42.38], [6.4, 11.12, 42.38], [6.4, 11.11, 39.13], [5.5, 9.99, 39.13], [5.51, 9.99, 35.79], [6.41, 11.11, 35.79], [0.06, 11.09, 32.42], [5.59, 9.97, 32.46], [3.17, 9.16, 49.07], [4.07, 10.28, 49.07], [4.12, 10.26, 45.73], [3.21, 9.13, 45.73], [3.2, 9.16, 42.38], [4.1, 10.28, 42.38], [4.1, 10.28, 39.13], [3.2, 9.15, 39.13], [3.21, 9.15, 35.78], [4.11, 10.28, 35.78], [4.2, 10.25, 32.5], [3.29, 9.13, 32.52], [0.87, 8.32, 49.07], [1.78, 9.44, 49.07], [1.82, 9.42, 45.73], [0.92, 8.3, 45.73], [0.9, 8.32, 42.38], [1.81, 9.44, 42.38], [1.81, 9.44, 39.13], [0.9, 8.32, 39.13], [0.91, 8.32, 35.78], [1.82, 9.44, 35.78], [1.9, 9.42, 32.44], [0.99, 8.3, 32.41], [5.92, 0.79, 49.07], [0.4, 1.92, 49.07], [0.44, 1.89, 45.73], [5.97, 0.77, 45.73], [5.95, 0.79, 42.38], [0.43, 1.92, 42.38], [0.43, 1.91, 39.13], [5.95, 0.79, 39.13], [5.97, 0.79, 35.79], [0.44, 1.91, 35.79], [0.52, 1.89, 32.42], [6.05, 0.77, 32.43], [3.63, 11.67, 49.07], [4.53, 1.08, 49.07], [4.58, 1.06, 45.73], [3.67, 11.64, 45.73], [3.66, 11.67, 42.38], [4.56, 1.08, 42.38], [4.56, 1.08, 39.13], [3.66, 11.66, 39.13], [3.67, 11.67, 35.78], [4.58, 1.08, 35.79], [4.65, 1.05, 32.49], [3.75, 11.64, 32.52], [1.33, 10.83, 49.07], [2.24, 0.24, 49.07], [2.28, 0.22, 45.73], [1.37, 10.81, 45.73], [1.36, 10.83, 42.38], [2.27, 0.24, 42.38], [2.27, 0.24, 39.13], [1.36, 10.83, 39.13], [1.37, 10.83, 35.78], [2.28, 0.24, 35.78], [2.36, 0.22, 32.45], [1.45, 10.81, 32.4], [4.09, 2.47, 49.07], [4.99, 3.59, 49.07], [5.04, 3.56, 45.73], [4.13, 2.44, 45.73], [4.12, 2.47, 42.38], [5.02, 3.59, 42.38], [5.02, 3.59, 39.13], [4.12, 2.46, 39.13], [4.13, 2.46, 35.78], [5.03, 3.59, 35.79], [5.11, 3.56, 32.51], [4.21, 2.44, 32.54], [1.79, 1.63, 49.07], [2.7, 2.75, 49.07], [2.74, 2.73, 45.73], [1.83, 1.61, 45.73], [1.82, 1.63, 42.38], [2.72, 2.75, 42.38], [2.73, 2.75, 39.13], [1.82, 1.63, 39.13], [1.83, 1.63, 35.78], [2.74, 2.75, 35.79], [2.82, 2.73, 32.48], [1.91, 1.61, 32.44]], "relaxed_positions_A": [[1.33, 0.0, 6.93], [2.88, 3.69, 7.9], [2.87, 8.01, 7.9], [3.26, 0.0, 7.79], [0.58, 4.07, 7.19], [0.57, 7.64, 7.2], [4.38, 1.79, 8.17], [4.38, 9.92, 8.17], [0.15, 5.86, 8.34], [0.55, 1.87, 8.49], [0.55, 9.85, 8.49], [4.2, 5.86, 8.55], [1.04, 5.86, 10.49], [3.25, 9.85, 10.44], [3.24, 1.85, 10.44], [3.37, 5.85, 10.66], [0.78, 9.85, 10.97], [0.78, 1.86, 10.97], [3.93, 7.7, 11.68], [3.93, 4.01, 11.68], [0.18, 0.0, 11.92], [6.42, 7.66, 12.0], [6.42, 4.05, 12.0], [4.28, 0.0, 12.05], [1.06, 0.0, 14.03], [3.21, 4.05, 14.08], [3.21, 7.66, 14.08], [3.4, 0.0, 14.16], [0.72, 4.01, 14.4], [0.72, 7.7, 14.4], [3.93, 1.85, 15.18], [3.93, 9.86, 15.18], [0.18, 5.85, 15.42], [6.42, 1.8, 15.5], [6.42, 9.91, 15.5], [4.28, 5.85, 15.55], [1.06, 5.85, 17.53], [3.21, 9.91, 17.58], [3.21, 1.8, 17.58], [3.4, 5.85, 17.66], [0.72, 9.86, 17.9], [0.72, 1.85, 17.9], [3.93, 7.7, 18.68], [3.93, 4.01, 18.68], [0.18, 0.0, 18.92], [6.42, 7.66, 19.0], [6.42, 4.05, 19.0], [4.28, 0.0, 19.05], [1.06, 0.0, 21.02], [3.21, 4.05, 21.07], [3.21, 7.66, 21.07], [3.4, 0.0, 21.16], [0.72, 4.01, 21.4], [0.72, 7.7, 21.4], [3.93, 1.85, 22.17], [3.93, 9.86, 22.17], [0.18, 5.85, 22.41], [6.42, 1.8, 22.5], [6.42, 9.91, 22.5], [4.28, 5.85, 22.55], [1.06, 5.85, 24.52], [3.21, 9.91, 24.57], [3.21, 1.8, 24.57], [3.4, 5.85, 24.65], [0.7, 9.87, 24.91], [0.7, 1.84, 24.91], [4.06, 7.72, 25.55], [4.04, 3.99, 25.57], [0.14, 11.71, 25.94], [0.09, 7.73, 26.22], [0.08, 3.98, 26.21], [4.23, 0.0, 26.08], [0.95, 11.71, 28.06], [3.7, 3.87, 28.01], [3.7, 7.85, 27.98], [3.34, 0.0, 28.21], [1.12, 4.06, 28.52], [1.13, 7.65, 28.53], [3.74, 1.78, 29.37], [3.73, 9.93, 29.36], [6.39, 5.86, 28.8], [6.08, 2.12, 28.8], [6.08, 9.59, 28.8], [4.38, 5.87, 29.42], [6.44, 3.27, 48.95], [0.92, 4.39, 48.95], [0.96, 4.37, 45.6], [6.48, 3.25, 45.6], [6.47, 3.27, 42.26], [0.94, 4.39, 42.26], [0.95, 4.39, 39.01], [6.47, 3.27, 39.01], [6.43, 3.31, 35.78], [0.9, 4.43, 35.77], [0.98, 4.4, 32.42], [0.07, 3.28, 32.43], [4.6, 4.94, 48.95], [5.51, 6.06, 48.95], [5.55, 6.04, 45.6], [4.65, 4.92, 45.6], [4.63, 4.94, 42.26], [5.54, 6.06, 42.26], [5.54, 6.06, 39.01], [4.63, 4.94, 39.01], [4.59, 4.98, 35.78], [5.49, 6.11, 35.78], [5.57, 6.07, 32.5], [4.67, 4.95, 32.57], [2.31, 4.1, 48.95], [3.21, 5.23, 48.95], [3.25, 5.2, 45.6], [2.35, 4.08, 45.6], [2.34, 4.11, 42.26], [3.24, 5.23, 42.26], [3.24, 5.22, 39.01], [2.34, 4.1, 39.01], [2.29, 4.14, 35.78], [3.19, 5.27, 35.78], [3.28, 5.24, 32.51], [2.37, 4.12, 32.46], [5.06, 7.45, 48.95], [5.97, 8.57, 48.95], [6.01, 8.55, 45.6], [5.11, 7.43, 45.6], [5.09, 7.45, 42.26], [6.0, 8.57, 42.26], [6.0, 8.57, 39.01], [5.09, 7.45, 39.01], [5.05, 7.49, 35.78], [5.95, 8.62, 35.77], [6.03, 8.58, 32.46], [5.13, 7.46, 32.51], [2.77, 6.61, 48.95], [3.67, 7.74, 48.95], [3.71, 7.71, 45.6], [2.81, 6.59, 45.6], [2.79, 6.61, 42.26], [3.7, 7.74, 42.26], [3.7, 7.73, 39.01], [2.8, 6.61, 39.01], [2.75, 6.66, 35.78], [3.66, 7.78, 35.78], [3.74, 7.75, 32.52], [2.83, 6.62, 32.49], [0.47, 5.78, 48.95], [1.38, 6.9, 48.95], [1.42, 6.88, 45.6], [0.51, 5.75, 45.6], [0.5, 5.78, 42.26], [1.4, 6.9, 42.26], [1.4, 6.9, 39.01], [0.5, 5.78, 39.01], [0.45, 5.82, 35.77], [1.36, 6.94, 35.77], [1.44, 6.91, 32.43], [0.53, 5.79, 32.4], [5.52, 9.96, 48.95], [6.43, 11.08, 48.95], [6.47, 11.06, 45.6], [5.56, 9.94, 45.6], [5.55, 9.96, 42.26], [6.46, 11.08, 42.26], [6.46, 11.08, 39.01], [5.55, 9.96, 39.01], [5.51, 10.0, 35.78], [6.41, 11.12, 35.77], [0.06, 11.09, 32.43], [5.59, 9.97, 32.47], [3.23, 9.12, 48.95], [4.13, 10.25, 48.95], [4.17, 10.22, 45.6], [3.27, 9.1, 45.6], [3.25, 9.12, 42.26], [4.16, 10.25, 42.26], [4.16, 10.24, 39.01], [3.26, 9.12, 39.01], [3.21, 9.16, 35.78], [4.12, 10.29, 35.78], [4.19, 10.26, 32.51], [3.29, 9.13, 32.53], [0.93, 8.29, 48.95], [1.84, 9.41, 48.95], [1.88, 9.39, 45.6], [0.97, 8.26, 45.6], [0.96, 8.29, 42.26], [1.86, 9.41, 42.26], [1.86, 9.41, 39.01], [0.96, 8.28, 39.01], [0.91, 8.33, 35.77], [1.82, 9.45, 35.77], [1.9, 9.42, 32.46], [0.99, 8.3, 32.42], [5.98, 0.76, 48.95], [0.46, 1.88, 48.95], [0.5, 1.86, 45.6], [6.02, 0.74, 45.6], [6.01, 0.76, 42.26], [0.48, 1.88, 42.26], [0.49, 1.88, 39.01], [6.01, 0.76, 39.01], [5.97, 0.8, 35.78], [0.44, 1.92, 35.77], [0.52, 1.89, 32.43], [6.04, 0.77, 32.43], [3.69, 11.63, 48.95], [4.59, 1.05, 48.95], [4.63, 1.02, 45.6], [3.73, 11.61, 45.6], [3.71, 11.63, 42.26], [4.62, 1.05, 42.26], [4.62, 1.04, 39.01], [3.71, 11.63, 39.01], [3.67, 11.67, 35.78], [4.58, 1.09, 35.78], [4.65, 1.06, 32.5], [3.75, 11.64, 32.53], [1.39, 10.8, 48.95], [2.29, 0.21, 48.95], [2.34, 0.19, 45.6], [1.43, 10.77, 45.6], [1.42, 10.8, 42.26], [2.32, 0.21, 42.26], [2.32, 0.21, 39.01], [1.42, 10.79, 39.01], [1.37, 10.84, 35.77], [2.28, 0.25, 35.77], [2.36, 0.22, 32.47], [1.45, 10.81, 32.42], [4.14, 2.43, 48.95], [5.05, 3.56, 48.95], [5.09, 3.53, 45.6], [4.19, 2.41, 45.6], [4.17, 2.43, 42.26], [5.08, 3.56, 42.26], [5.08, 3.55, 39.01], [4.17, 2.43, 39.01], [4.13, 2.47, 35.78], [5.03, 3.6, 35.78], [5.11, 3.57, 32.52], [4.21, 2.44, 32.55], [1.85, 1.6, 48.95], [2.75, 2.72, 48.95], [2.8, 2.69, 45.6], [1.89, 1.57, 45.6], [1.88, 1.6, 42.26], [2.78, 2.72, 42.26], [2.78, 2.72, 39.01], [1.88, 1.59, 39.01], [1.83, 1.64, 35.77], [2.74, 2.76, 35.77], [2.82, 2.73, 32.49], [1.91, 1.61, 32.45]], "largest_force_eV_per_A": 0.068}, "run_times": ["structure search with the learned potential PET-MAD and D3 (252 atoms): 1,189 s on 16 vCPUs (AMD EPYC).", "r²SCAN+rVV10 potentials and edges of a bulk crystal in our DFT code, 2 runs (4 to 12 atoms): 3 to 7 s each on 16 vCPUs (AMD EPYC).", "HSE06 band edges of a bulk crystal in our DFT code, 2 runs (4 to 12 atoms): 4 to 14 s each on 16 vCPUs (AMD EPYC).", "r²SCAN+rVV10 relaxation of a slab in our DFT code, 3 runs (84 to 252 atoms): 54 to 628 s each on 16 vCPUs (AMD EPYC, Intel Xeon).", "r²SCAN+rVV10 single point of a slab in our DFT code, 3 runs (84 to 252 atoms): 40 to 290 s each on 16 vCPUs (AMD EPYC, Intel Xeon)."]}